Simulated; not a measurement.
{"formula": "BaLa4Si3O13", "space_group": "P6_3", "property": "elastic stiffness", "method": {"name": "r²SCAN, from the stresses under strains of about 1% with the atoms relaxed, at 0 K", "program": "dft", "known_error": "In our tests of r²SCAN on semiconductors and insulators without moments, the bulk modulus was typically 6% from the measured one (167 crystals), and the shear modulus 4%, mostly too high (57)."}, "notes": ["The constants are the independent ones, in Voigt's notation, with x along a and y in the plane of a and b.", "The first three moduli are a polycrystal's, as Hill's means of Reuss's and Voigt's bounds, and they give the sound speeds and the Debye temperature. The hydrostatic bulk modulus is a single crystal's, in the limit of zero pressure. The minimum conductivity is Cahill's estimate of what vibrations alone would carry in the same solid fully disordered, at high temperature, and isn't the crystal's.", "An elastically stable crystal can still have unstable vibrations.", "The remaining notes are on the crystal's structure and ground state.", "The gap in r²SCAN is typically 20 to 30% too narrow, by our tests."], "structure": {"cell": {"a": 9.77, "c": 7.351}, "sites": [["Ba", "2b", "1/3", "2/3", 0.0004], ["La", "2b", "1/3", "2/3", 0.4985], ["La", "6c", 0.0113, 0.2422, 0.753], ["Si", "6c", 0.0267, 0.3941, 0.2489], ["O", "2a", 0, 0, 0.2411], ["O", "6c", 0.0771, 0.3275, 0.4265], ["O", "6c", 0.0962, 0.3453, 0.0733], ["O", "6c", 0.1129, 0.5858, 0.2716], ["O", "6c", 0.1639, 0.6884, 0.7281]], "relaxed_in": "r²SCAN", "starting_structure": "a guess, made by putting other elements into another crystal's structure, and relaxing or resizing it with learned potentials"}, "values": {"bulk_modulus_GPa": 121, "shear_modulus_GPa": 53.7, "young_modulus_GPa": 140, "poisson_ratio": 0.31, "elastically_stable": true, "elastic_constants_GPa": {"C11": 193, "C12": 85.4, "C13": 82.1, "C33": 206, "C44": 50.6}, "density_g_per_cm3": 5.38, "hydrostatic_bulk_modulus_GPa": 121, "bulk_modulus_bounds_GPa": [121, 121], "shear_modulus_bounds_GPa": [53.6, 53.8], "universal_anisotropy_index": 0.02, "bulk_over_shear_modulus": 2.26, "young_moduli_along_x_y_z_GPa": [143, 143, 158], "linear_compressibilities_along_x_y_z_per_TPa": [2.83, 2.83, 2.6], "longitudinal_sound_speed_km_per_s": 5.98, "transverse_sound_speed_km_per_s": 3.16, "mean_sound_speed_km_per_s": 3.53, "debye_temperature_K": 431, "minimum_lattice_thermal_conductivity_W_per_m_K": 1.2}, "ground_state": {"method": "r²SCAN", "program": "dft", "energy_above_hull_meV_per_atom": 0, "magnetic_order": "none"}, "run_times": {"this_property": ["r²SCAN relaxation in a fixed cell for the elastic constants, 5 runs (42 atoms, 36 k-points): from 26 s (6 steps) to 1.7 min (5 steps) on 16 vCPUs, summing to 5.6 min."]}}